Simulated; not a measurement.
{"formula": "Rb2Sc(IO3)6", "space_group": "R-3", "property": "Bader charges", "method": {"name": "r²SCAN, with Bader's analysis of the density", "program": "our DFT code", "known_error": "In our tests on over 100 crystals, our DFT code's and VASP's mean charges of an element differed by 0.01 e in the median, and by about 0.3 e at most, in perchlorates, where our DFT code's match a calculation with all the electrons."}, "notes": ["Sites are numbered by element in the order of the structure's list, and are given only where an element's atoms differ by 0.05 e or more.", "A Bader charge is not an oxidation state: in a salt it's usually smaller, and in an alloy it also counts how the atoms share the space.", "Our own script averages the atoms' charges, and gives any maximum of the density on a bond between two like atoms of a non-metal or metalloid to those atoms.", "Electrons between the atoms, as in an electride, count as an atom's unless the density has a maximum there.", "The values leave out spin–orbit coupling."], "caution": "The crystal's structure or ground state is in some doubt; see the notes after the results.", "structure": {"cell": {"a": 11.642, "c": 11.389}, "sites": [["Rb", "6c", 0, 0, 0.3339], ["Sc", "3a", 0, 0, 0], ["I", "18f", 0.0186, 0.4011, 0.7801], ["O", "18f", 0.0393, 0.5735, 0.3611], ["O", "18f", 0.0505, 0.1584, 0.1139], ["O", "18f", 0.0685, 0.5478, 0.1215]], "relaxed_in": "r²SCAN", "starting_structure": "a guess, made by putting other elements into another crystal's structure, and relaxing or resizing it with learned potentials"}, "values": {"mean_charges_e": {"Rb": 0.9, "Sc": 2.18, "I": 2.73, "O": -1.13}, "charges_of_unlike_sites_e": {"O1": -1.11, "O2": -1.18, "O3": -1.1}, "mean_basin_volumes_Å3": {"Rb": 25.1, "Sc": 8.3, "I": 16.8, "O": 15.9}}, "ground_state": {"method": "r²SCAN", "program": "our DFT code", "energy_above_hull_meV_per_atom": 29, "magnetic_order": "none"}, "notes_on_the_results": {"notes": ["The remaining notes are on the crystal's structure and ground state.", "The ground state's Fermi level lies about 0.1 eV below a gap of about 3.9 eV, with 1 hole between them for every 27 atoms. A functional without exact exchange, or a high symmetry, can spread out a carrier that the real crystal traps."]}, "run_times": {"this_property": ["Our DFT code, r²SCAN single point with Bader charges (27 atoms, 250 k-points): 37 s on 16 vCPUs (Intel Xeon)."]}}